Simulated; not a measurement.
{"series": "Adsorption of the hydrides of group 16 on amorphous Al₂O₃ with 7.2 OH per nm², beyond DFT", "what_changes": "the element", "about": "These values are gathered from the members' own records, and the series may have further members that aren't given here. A pair of members is compared in the methods that have both. The methods disagree on it if two put it in opposite orders, each by more than any stated margin, and it's otherwise too close to tell if one is within that margin. Signs are counted likewise. A percentage is null where the mean size is within the margin. Agreement between methods doesn't show that they're right.", "quantities": [{"quantity": "adsorption energy, in eV", "methods_and_checks": ["Plane-wave PAW DFT, with one adsorbate in a periodic slab's cell. A learned potential proposed the poses, r²SCAN+rVV10 relaxed the best, and the other functionals took its lowest structure, which they relaxed again on metals and left as it was elsewhere, so another form may be lower in them. Each value is for the lowest structure found in which the adsorbate stays whole, counted from the clean slab and the free adsorbate, and is negative for binding. A member that reacted in every start, or in effect in its lowest structure, is missing. Reactions weren't searched for and no barrier was calculated, so a member with no remark on a lower product may be only metastable too. Members can also differ in their cell, as each one's coverage shows, and unlike surfaces in their slab's thickness and in how fully they're ended. The methods beyond DFT are single points on r²SCAN+rVV10's structures. The RPA takes the whole slab and PBEsol's orbitals, and rSE adds renormalised single excitations. A CCSD(T)-corrected value is RPA+rSE's on the slab, or failing that r²SCAN+rVV10's, plus CCSD(T)'s difference from it on a capped cluster."], "members": [{"member": "H2O", "note": "0.9 per nm²; O bonded to the surface's Al at 2.18 Å, hydrogen-bonded, reaching below the outermost atoms; counted from a metastable form of the clean slab; in r²SCAN+rVV10 its class is unchecked against measurements; in RPA+rSE its class is unchecked against measurements", "RPA+rSE": -0.92, "RPA": -0.69, "r²SCAN+rVV10": -0.96, "rev-vdW-DF2": -0.81, "RPBE-D3": -0.72, "HSE06-D3": -0.82, "ωB97M-V": -0.94}, {"member": "H2S", "note": "0.9 per nm²; hydrogen-bonded; counted from a metastable form of the clean slab; in r²SCAN+rVV10 its class is unchecked against measurements; in RPA+rSE its class is unchecked against measurements", "RPA+rSE": -0.55, "RPA": -0.41, "r²SCAN+rVV10": -0.62, "rev-vdW-DF2": -0.59, "RPBE-D3": -0.6, "HSE06-D3": -0.65, "ωB97M-V": -0.53}], "agreement": {"margin": 0.05, "all methods": {"on_each_member's_sign": {"agree": 2, "disagree": 0}, "on_each_pair's_order": {"agree": 1, "disagree": 0}}, "RPA against RPA+rSE": {"on_each_member's_sign": {"agree": 2, "disagree": 0}, "on_each_pair's_order": {"agree": 1, "disagree": 0}, "mean_difference": 0.185, "mean_absolute_difference_as_percent_of_the_mean_size": 25.2, "mean_absolute_difference_in_changes_between_members_as_percent_of_their_mean_size": 24.3}, "r²SCAN+rVV10 against RPA+rSE": {"on_each_member's_sign": {"agree": 2, "disagree": 0}, "on_each_pair's_order": {"agree": 1, "disagree": 0}, "mean_difference": -0.055, "mean_absolute_difference_as_percent_of_the_mean_size": 7.5, "mean_absolute_difference_in_changes_between_members_as_percent_of_their_mean_size": 8.1}, "rev-vdW-DF2 against RPA+rSE": {"on_each_member's_sign": {"agree": 2, "disagree": 0}, "on_each_pair's_order": {"agree": 1, "disagree": 0}, "mean_difference": 0.035, "mean_absolute_difference_as_percent_of_the_mean_size": 10.2, "mean_absolute_difference_in_changes_between_members_as_percent_of_their_mean_size": 40.5}, "RPBE-D3 against RPA+rSE": {"on_each_member's_sign": {"agree": 2, "disagree": 0}, "on_each_pair's_order": {"agree": 1, "disagree": 0}, "mean_difference": 0.075, "mean_absolute_difference_as_percent_of_the_mean_size": 17.0, "mean_absolute_difference_in_changes_between_members_as_percent_of_their_mean_size": 67.6}, "HSE06-D3 against RPA+rSE": {"on_each_member's_sign": {"agree": 2, "disagree": 0}, "on_each_pair's_order": {"agree": 1, "disagree": 0}, "mean_difference": 0.0, "mean_absolute_difference_as_percent_of_the_mean_size": 13.6, "mean_absolute_difference_in_changes_between_members_as_percent_of_their_mean_size": 54.1}, "ωB97M-V against RPA+rSE": {"on_each_member's_sign": {"agree": 2, "disagree": 0}, "on_each_pair's_order": {"agree": 1, "disagree": 0}, "mean_difference": 0.0, "mean_absolute_difference_as_percent_of_the_mean_size": 2.7, "mean_absolute_difference_in_changes_between_members_as_percent_of_their_mean_size": 10.8}}}]}